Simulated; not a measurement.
{"formula": "La2Co3Sn", "space_group": "R-3m", "property": "magnetic ground state among collinear orders", "method": {"name": "r²SCAN", "program": "dft", "known_error": "On metals of V to Ni other than oxides and halides in our tests, it told rightly whether a magnet has a net moment or is an antiferromagnet in 82 of 96, made strong magnets' net moments 14% too large on average, and gave moments to 13 of 22 that have no magnetic order. Its competing phases and elements may have used any of our builds. Put on one zero, their energies agreed within 0.13 meV per atom in nine of ten, but about one magnetic run in fifty ended in another state."}, "notes": ["The moments are spins alone, and a site's is that within a sphere whose radius is about 0.4 of its atom's shortest bond.", "The values with spin–orbit coupling rest on a further run, with no atom moved and the spins started along c. All the others leave it out.", "Moments that are too large can reverse the polarisation's sign, as they do in iron.", "In our tests r²SCAN made most magnetic metals' net moments too large, a few by over half. A weak moment can be several times too large, and even a large one may not be real."], "caution": "Some of these results are doubtful; see the notes after them.", "values": {"magnetic_order": "ferromagnetic", "kind_of_order_is_decided_in_this_method": true, "net_moment_μB_per_formula_unit": 3.79, "magnetisation_T": 0.37, "site_moments_μB": {"La": -0.25, "Co": 1.77}, "spin_polarisation_at_fermi_level_percent": -8, "with_spin_orbit": {"sizes_of_spin_moments_μB": {"La": 0.25, "Co": 1.76}, "net_spin_moment_μB_per_formula_unit": 3.74}, "without_it_on_the_same_k_points": {"sizes_of_spin_moments_μB": {"La": 0.25, "Co": 1.77}, "net_spin_moment_μB_per_formula_unit": 3.74}, "list_of_orders": [{"order": "parallel spins", "energy_meV_per_magnetic_atom": 0}, {"order": "spins opposed in none of the Co–Co pairs at 2.71 Å and half at 4.98 Å", "energy_meV_per_magnetic_atom": 6.5}, {"order": "spins opposed in none of the Co–Co pairs at 2.71 Å and all at 4.98 Å", "energy_meV_per_magnetic_atom": 25}, {"order": "spins opposed in 1/3 of the Co–Co pairs at 2.71 Å and 1/3 at 4.98 Å", "energy_meV_per_magnetic_atom": 92}]}, "structure": {"cell": {"a": 5.419, "c": 14.192}, "sites": [["La", "6c", 0, 0, 0.3893], ["Co", "9d", 0.5, 0, 0.5], ["Sn", "3a", 0, 0, 0]], "relaxed_in": "r²SCAN", "starting_structure": "a guess, made by putting other elements into a known structure and scaling its cell"}, "ground_state": {"method": "r²SCAN", "program": "dft", "energy_above_hull_meV_per_atom": 309}, "notes_on_the_results": {"notes": ["By their coarse meshes of k-points, the list's energies can be several meV off.", "The polarisation is averaged over about 0.1 eV, and is negative since it favours the minority spin.", "The crystal's relaxation moved far from the starting structure.", "This is the lowest state found from 15 collinear starts. The list's distances and energies, per Co, are from rougher runs with fewer k-points, on the structure relaxed from parallel spins. With the two compared states relaxed and with the full k-points, the best other state lies 5.1 meV per Co higher. The best other state turns over less often than the simplest orders do, as with two layers up and two down, or unevenly, as with one spin in four. Against parallel spins, the lowest of the simplest lies at +23 meV per Co with the full k-points. The list leaves out further states, from +101 up."]}}